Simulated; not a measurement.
{"material": "P2₁/c Ba₃As₁₄(001) on I-42m Zr₃GeO₈(001)", "family": "junctions of semiconductors and insulators", "design": {"substrate": "Zr3GeO8", "film": "Ba3As14", "fit": 1}, "method": "One abrupt interface between two stoichiometric slabs in vacuum, at 0 K, with the film strained to the substrate. Indices are on the axes of each space group's standard setting. Each crystal was relaxed beforehand in r²SCAN+rVV10 in VASP. The learned potential PET-MAD ranked its faces and endings, and with D3 chose the arrangement, and but for magnetic metals and some other magnets set the film's thinning and inner displacements and each slab's far face, which DFT holds as they are. r²SCAN+rVV10 in our DFT code (PAW, 480 eV, dipole correction) relaxed up to 6 Å on each side of the interface, and the same atoms of each slab alone, for up to three pairs of endings. The values are those of the pair with the highest work of separation less the cost of its two cuts, which is the potential's less what the bare slabs gain in DFT. Band edges are those of the unstrained bulk crystals in HSE06, plus any spin–orbit shift from r²SCAN in VASP, lined up by the atoms' potentials in each slab's middle, and followed to the interface along any field there.", "check_against_measurements": {"summary": "The valence offsets were compared with published measurements on 103 pairs, whatever face was measured, and the conduction offsets on 40, many of them derived from measured gaps. They were 0.91 and 0.93 eV off (root mean square). Half of the valence offsets were within 0.38 eV, but 19 missed by over 1 eV, and the worst by 3.9 eV. Sorted afterwards, those with a face that is said to be made neutral by a partly filled plane, or with a warning of a field, did no better than predicting no change, and those with a gap of over 6 eV were about 1.2 eV off. The work and the dipole are unchecked. About a fifth of the library was added after this comparison: most of its magnets, ordered alloys and semimetals, every crystal of over 24 atoms, and those with Pr, Nd or a noble gas.", "properties": {"valence offset": {"bar": "missed, with a mean error in a change of 0.92 eV, against a bar of 0.35 and 1.76 for predicting no change", "least_change_taken_as_resolved": "0.95 eV"}, "conduction offset": {"bar": "missed, with a mean error in a change of 0.70 eV, against a bar of 0.35 and 1.42 for predicting no change", "least_change_taken_as_resolved": "0.95 eV"}}}, "known_limit": "Our DFT code often warns that a k-mesh, which is shifted off Γ, lacks the crystal's symmetry. For 107 bulk crystals with that warning, the HSE06 gaps were within 0.1 eV of VASP's. Its effect on the slabs is untested.", "warnings": ["Only those faces of Ba₃As₁₄ that have small cells were tried, so it may have one of lower energy.", "Nothing tests how far the two crystals would react in time, or whether this interface could be grown. Other faces, endings or oxygen contents can give very different values."], "caution": "Some of these results are doubtful; see the notes after them.", "substrate": {"formula": "Zr3GeO8", "space_group": "I-42m", "lattice_lengths_A": [5.009, 5.009, 10.454], "face": "(001)", "cells_in_the_ending": 1, "outer_planes_before_relaxing": "O₂, ZrGe at 0.9 Å, O₂ at 1.9 Å, O₂ at 2.6 Å", "on_the_relaxed_bare_face": "each element's outermost atom lies at a depth of 0.0 Å for O, 0.7 Å for Ge and 0.9 Å for Zr", "hse06_gap_eV": 5.72, "r2scan_rvv10_gap_without_spin_orbit_coupling_eV": 4.58, "spin_orbit_coupling_included": true, "bare_ionisation_energy_eV": 8.66, "bare_electron_affinity_eV": 2.94}, "film": {"formula": "Ba3As14", "space_group": "P2_1/c", "lattice_lengths_A": [6.878, 13.681, 12.175], "face": "(001)", "cells_in_the_ending": 1, "outer_planes_before_relaxing": "As₂, As₂ at 0.5 Å, As at 1.5 Å, BaAs at 2.4 Å (the cut goes through a plane of BaAs₃, and leaves it partly filled, with As₂)", "on_the_relaxed_bare_face": "each element's outermost atom lies at a depth of 0.0 Å for As and 2.5 Å for Ba", "note": "The lattice lengths are the unstrained crystal's, and the bare levels the strained film's.", "hse06_gap_eV": 1.76, "r2scan_rvv10_gap_without_spin_orbit_coupling_eV": 1.4, "spin_orbit_coupling_included": true, "bare_ionisation_energy_eV": 5.97, "bare_electron_affinity_eV": 4.21}, "fit": "1 cell of Ba₃As₁₄(001) on 4 of Zr₃GeO₈(001), with [100] along [110], in 100.4 Å² and 277 atoms; the film is strained by +3.5% and +3.0% in the plane and −2.5% along its normal", "values": {"valence_offset_eV": 3.25, "conduction_offset_eV": -0.7, "work_of_separation_J_per_m2": 0.16, "shortest_distance_across_A": 1.87, "interface_dipole_eV": 0.56, "alignment": "straddling (type I), with the lower conduction edge in Ba₃As₁₄ and the higher valence edge in Ba₃As₁₄"}, "standard_errors": {}, "definitions": {"valence_offset_eV": "The film's valence edge less the substrate's.", "conduction_offset_eV": "The film's conduction edge less the substrate's.", "work_of_separation_J_per_m2": "The energy to part the interface into two relaxed slabs, with the film still strained.", "shortest_distance_across_A": "The shortest distance between an atom of the substrate and one of the film.", "interface_dipole_eV": "How far joining raises the film's levels against the substrate's, from where a common vacuum level puts them."}, "search": ["the learned potential PET-MAD, with D3's dispersion, relaxed 32 placings of 2 pairs of endings, and has a work of separation of 0.32 J/m² for this one", "Zr₃GeO₈ ends, before relaxing and in one cell of its face, in O₂, ZrGe at 0.9 Å, O₂ at 1.9 Å, O₂ at 2.6 Å", "Ba₃As₁₄ ends, before relaxing and in one cell of its face, in As₂, As₂ at 0.5 Å, As at 1.5 Å, BaAs at 2.4 Å (the cut goes through a plane of BaAs₃, and leaves it partly filled, with As₂)"], "other_endings": ["in the same DFT with Zr₃GeO₈ ending in O₂, Zr₂ at 1.0 Å, O₂ at 1.9 Å, O₂ at 2.6 Å, which ranks 0.05 J/m² behind: valence offset +3.36 eV, conduction offset −0.59 eV, dipole +0.57 eV and work of separation 0.09 J/m², with a bare ionisation energy of 8.76 eV for Zr₃GeO₈ and As–O nearest across (its joined cell's furthest atom, of O, moved 0.55 Å; less sure, for states deep in a bare slab's gap)"], "bonding": "shortest distance across 1.87 Å (As–O, the film's atom first); contacts within 1.17 times their covalent radii and 0.7 Å of both atoms' shortest: As–O 1.0 per nm² at 1.87 Å, As–Ge 1.0 per nm² at 2.48 Å, As–Zr 1.0 per nm² at 3.14 Å", "structure": {"cell_A": [[5.009, 5.009, 0.0], [-10.018, 10.018, 0.0], [0.0, 0.0, 64.0]], "symbols": "O O Zr Zr O O O O Zr Ge O O O O Zr Zr O O O O Zr Ge O O O O Zr Zr O O O O Zr Ge O O O O Zr Zr O O O O Zr Ge O O O O Zr Zr O O O O Zr Ge O O O O Zr Zr O O O O Zr Ge O O O O Zr Zr O O O O Zr Ge O O O O Zr Zr O O O O Zr Ge O O O O Zr Zr O O O O Zr Ge O O O O Zr Zr O O O O Zr Ge O O O O Zr Zr O O O O Zr Ge O O O O Zr Zr O O O O Zr Ge O O O O Zr Zr O O O O Zr Ge O O O O Zr Zr O O O O Zr Ge O O O O Zr Zr O O O O Zr Ge O O O O Zr Zr O O O O Zr Ge O O As As As As As Ba As As Ba As As Ba As As As As As As As As As As Ba As As Ba As As Ba As As As As As As As As As As Ba As As Ba As As Ba As As As As As As As As As As Ba As As Ba As As Ba As As As As As As As As As As Ba As As Ba As As Ba As As As As As", "substrate_atoms": 192, "positions_from_the_learned_potential_A": [[-3.85, 6.19, 7.65], [-1.17, 8.86, 7.65], [-5.01, 7.52, 8.6], [-2.51, 5.02, 8.6], [-1.5, 6.52, 9.5], [-3.51, 8.52, 9.5], [-3.94, 6.09, 10.32], [-1.07, 8.94, 10.32], [-2.51, 7.51, 11.21], [-5.01, 5.01, 11.23], [-3.93, 8.94, 12.15], [-1.08, 6.09, 12.14], [-1.52, 8.5, 12.89], [-3.49, 6.53, 12.89], [-2.5, 5.01, 13.84], [-5.01, 7.51, 13.84], [-4.02, 9.03, 14.79], [-0.99, 5.99, 14.79], [-1.44, 8.58, 15.52], [-3.57, 6.44, 15.52], [-5.01, 5.01, 16.45], [-2.5, 7.51, 16.45], [-1.44, 6.44, 17.39], [-3.57, 8.58, 17.39], [-4.02, 5.99, 18.12], [-0.99, 9.03, 18.12], [-5.01, 7.51, 19.07], [-2.5, 5.01, 19.07], [-1.52, 6.53, 20.02], [-3.49, 8.5, 20.02], [-3.94, 6.08, 20.74], [-1.07, 8.95, 20.74], [-2.5, 7.51, 21.68], [-5.01, 5.01, 21.68], [-3.94, 8.95, 22.62], [-1.07, 6.07, 22.62], [-1.53, 8.5, 23.38], [-3.49, 6.54, 23.38], [-2.51, 5.01, 24.27], [-4.99, 7.54, 24.28], [-4.15, 9.16, 25.18], [-1.1, 6.14, 25.21], [-1.59, 8.77, 26.16], [-3.75, 6.61, 26.16], [-5.2, 5.21, 26.85], [-2.65, 7.67, 27.1], [-1.48, 6.5, 27.84], [-3.81, 8.83, 27.83], [-3.85, 11.19, 7.65], [-6.18, 8.86, 7.65], [-5.01, 12.53, 8.6], [-2.51, 10.03, 8.6], [-6.51, 6.52, 9.5], [-8.52, 8.52, 9.5], [-3.94, 11.09, 10.32], [-6.08, 8.94, 10.32], [-7.51, 7.51, 11.21], [-5.01, 10.02, 11.23], [-8.94, 8.94, 12.15], [-1.08, 11.1, 12.14], [-6.53, 8.5, 12.89], [-3.49, 11.54, 12.89], [-2.5, 10.02, 13.84], [-5.01, 12.52, 13.84], [-9.03, 9.03, 14.79], [-0.99, 11.0, 14.79], [-6.44, 8.58, 15.52], [-3.57, 11.45, 15.52], [-5.01, 10.02, 16.45], [-7.51, 7.51, 16.45], [-6.44, 6.44, 17.39], [-8.58, 8.58, 17.39], [-4.02, 11.0, 18.12], [-5.99, 9.03, 18.12], [-5.01, 12.52, 19.07], [-2.5, 10.02, 19.07], [-6.53, 6.53, 20.02], [-8.5, 8.5, 20.02], [-3.94, 11.09, 20.74], [-6.08, 8.95, 20.74], [-7.51, 7.51, 21.68], [-5.01, 10.02, 21.68], [-8.94, 8.96, 22.63], [-1.07, 11.08, 22.62], [-6.54, 8.5, 23.36], [-3.49, 11.55, 23.37], [-2.53, 10.0, 24.28], [-5.01, 12.51, 24.28], [-4.14, 14.14, 25.21], [-6.12, 6.12, 25.2], [-6.54, 8.71, 26.1], [-3.72, 11.55, 26.12], [-5.13, 10.13, 26.85], [-2.57, 12.59, 27.02], [-6.47, 6.48, 27.84], [-8.71, 8.72, 27.78], [1.16, 1.18, 7.65], [3.84, 3.85, 7.65], [-0.0, 2.51, 8.6], [-7.52, 10.03, 8.6], [-6.51, 11.53, 9.5], [1.5, 3.51, 9.5], [1.07, 1.08, 10.32], [-6.08, 13.95, 10.32], [2.5, 2.51, 11.21], [-0.0, 0.0, 11.23], [1.08, 3.93, 12.15], [-6.09, 11.1, 12.14], [3.49, 3.49, 12.89], [1.52, 1.52, 12.89], [-7.51, 10.02, 13.84], [0.0, 2.5, 13.84], [0.99, 4.02, 14.79], [-5.99, 11.0, 14.79], [3.57, 3.57, 15.52], [1.44, 1.44, 15.52], [0.0, 0.0, 16.45], [2.5, 2.5, 16.45], [-6.44, 11.45, 17.39], [1.44, 3.57, 17.39], [0.99, 0.99, 18.12], [4.02, 4.02, 18.12], [0.0, 2.5, 19.07], [-7.51, 10.02, 19.07], [-6.53, 11.54, 20.02], [1.52, 3.49, 20.02], [1.07, 1.07, 20.74], [3.94, 3.94, 20.74], [2.5, 2.5, 21.68], [0.0, 0.0, 21.68], [1.08, 3.94, 22.61], [-6.08, 11.08, 22.63], [3.48, 3.48, 23.39], [1.52, 1.54, 23.43], [-7.52, 9.99, 24.27], [-0.01, 2.49, 24.34], [0.84, 4.16, 25.18], [-6.11, 11.09, 25.21], [3.44, 3.7, 26.15], [1.22, 1.56, 26.25], [-5.05, 14.98, 26.88], [2.37, 2.62, 27.13], [-6.47, 11.47, 27.8], [1.22, 3.89, 27.78], [1.16, 6.19, 7.65], [-1.17, 3.85, 7.65], [-0.0, 7.52, 8.6], [2.5, 5.02, 8.6], [-1.5, 1.51, 9.5], [-3.51, 3.51, 9.5], [1.07, 6.09, 10.32], [-1.07, 3.93, 10.32], [-2.51, 2.51, 11.21], [-0.0, 5.01, 11.23], [-3.93, 3.93, 12.15], [3.93, 6.09, 12.14], [-1.52, 3.49, 12.89], [1.52, 6.53, 12.89], [2.5, 5.01, 13.84], [0.0, 7.51, 13.84], [0.99, 9.03, 14.79], [4.02, 5.99, 14.79], [-1.44, 3.57, 15.52], [1.44, 6.44, 15.52], [0.0, 5.01, 16.45], [-2.5, 2.5, 16.45], [3.57, 6.44, 17.39], [1.44, 8.58, 17.39], [0.99, 5.99, 18.12], [-0.99, 4.02, 18.12], [0.0, 7.51, 19.07], [2.5, 5.01, 19.07], [-1.52, 1.52, 20.02], [-3.49, 3.49, 20.02], [1.07, 6.08, 20.74], [-1.07, 3.94, 20.74], [-2.5, 2.5, 21.68], [0.0, 5.01, 21.68], [-3.94, 3.94, 22.63], [3.95, 6.06, 22.66], [-1.53, 3.47, 23.4], [1.54, 6.54, 23.4], [2.5, 4.99, 24.3], [0.02, 7.55, 24.27], [-4.11, 4.13, 25.24], [3.89, 6.09, 25.35], [-1.62, 3.83, 26.14], [1.23, 6.65, 26.18], [-0.14, 5.19, 26.82], [-2.87, 2.91, 27.01], [-1.73, 1.88, 28.02], [-3.93, 3.96, 27.92], [-4.66, 8.29, 56.1], [-7.0, 8.44, 56.35], [-5.59, 11.92, 55.78], [-7.63, 10.79, 56.05], [-4.31, 10.18, 54.67], [-6.07, 6.35, 53.86], [-7.8, 9.31, 54.07], [-5.82, 9.6, 52.8], [-5.63, 13.06, 52.72], [-1.19, 1.4, 52.51], [0.98, 1.5, 51.5], [-0.73, 4.69, 51.08], [-3.04, 11.31, 51.29], [-2.91, 8.9, 51.32], [-4.4, 5.53, 50.97], [-0.5, 8.4, 50.89], [2.56, 5.69, 50.56], [-6.2, 6.87, 49.86], [-9.02, 9.89, 49.58], [3.81, 3.88, 49.47], [0.56, 2.3, 49.11], [-1.85, 2.47, 49.05], [-5.36, 10.31, 49.07], [-2.05, 8.42, 48.97], [-1.94, 10.56, 47.94], [-3.47, 5.37, 47.77], [0.01, 5.21, 47.6], [0.14, 7.34, 46.55], [3.45, 5.47, 46.47], [-5.07, 8.3, 46.49], [-7.49, 8.45, 46.41], [-5.74, 11.88, 46.06], [-7.93, 10.87, 45.94], [-0.65, 3.89, 45.65], [-4.45, 10.1, 44.99], [-1.46, 7.33, 44.66], [-2.47, 5.14, 44.56], [0.97, 6.9, 44.2], [1.17, 4.5, 44.16], [-6.04, 6.05, 44.15], [-7.91, 9.27, 44.05], [-5.76, 9.43, 43.03], [-5.96, 12.89, 42.86], [-1.13, 1.33, 42.69], [1.01, 1.5, 41.65], [-0.85, 4.72, 41.57], [-3.06, 11.27, 41.57], [-2.87, 8.87, 41.5], [-4.43, 5.63, 41.16], [-0.44, 8.45, 41.05], [2.56, 5.69, 40.74], [-6.25, 6.89, 40.08], [-9.0, 9.92, 39.76], [3.83, 3.9, 39.66], [0.58, 2.32, 39.3], [-1.83, 2.49, 39.24], [-5.34, 10.33, 39.26], [-2.03, 8.44, 39.15], [-1.91, 10.59, 38.13], [-3.45, 5.4, 37.95], [0.03, 5.23, 37.78], [0.16, 7.37, 36.73], [3.47, 5.49, 36.65], [-5.05, 8.32, 36.67], [-7.46, 8.48, 36.6], [-5.72, 11.91, 36.25], [-7.9, 10.85, 36.04], [-0.68, 3.91, 35.84], [-4.43, 10.11, 35.18], [-1.42, 7.4, 34.83], [-2.49, 5.24, 34.73], [1.0, 6.92, 34.4], [1.2, 4.5, 34.42], [-1.15, 11.1, 34.64], [-7.82, 9.22, 34.18], [-5.63, 9.38, 33.2], [-6.04, 12.89, 32.94], [-1.22, 1.41, 32.99], [1.06, 1.31, 32.26], [-0.68, 4.74, 31.9], [2.7, 5.58, 30.94], [-8.68, 9.83, 30.36], [-5.89, 13.97, 29.82], [0.99, 2.22, 29.93], [-1.46, 2.46, 29.73]], "relaxed_positions_A": [[-3.85, 6.19, 7.65], [-1.17, 8.86, 7.65], [-5.01, 7.52, 8.6], [-2.51, 5.02, 8.6], [-1.5, 6.52, 9.5], [-3.51, 8.52, 9.5], [-3.94, 6.09, 10.32], [-1.07, 8.94, 10.32], [-2.51, 7.51, 11.21], [-5.01, 5.01, 11.23], [-3.93, 8.94, 12.15], [-1.08, 6.09, 12.14], [-1.52, 8.5, 12.89], [-3.49, 6.53, 12.89], [-2.5, 5.01, 13.84], [-5.01, 7.51, 13.84], [-4.02, 9.03, 14.79], [-0.99, 5.99, 14.79], [-1.44, 8.58, 15.52], [-3.57, 6.44, 15.52], [-5.01, 5.01, 16.45], [-2.5, 7.51, 16.45], [-1.44, 6.44, 17.39], [-3.57, 8.58, 17.39], [-4.02, 5.99, 18.12], [-0.99, 9.03, 18.12], [-5.01, 7.51, 19.07], [-2.5, 5.01, 19.07], [-1.52, 6.53, 20.02], [-3.49, 8.5, 20.02], [-3.94, 6.08, 20.74], [-1.07, 8.95, 20.74], [-2.5, 7.51, 21.68], [-5.01, 5.01, 21.68], [-3.94, 8.94, 22.59], [-1.08, 6.07, 22.59], [-1.53, 8.51, 23.35], [-3.5, 6.54, 23.36], [-2.53, 5.0, 24.27], [-5.01, 7.54, 24.27], [-4.14, 9.13, 25.14], [-1.17, 6.18, 25.16], [-1.62, 8.78, 26.13], [-3.78, 6.62, 26.13], [-5.2, 5.19, 26.83], [-2.69, 7.69, 27.09], [-1.55, 6.56, 27.86], [-3.82, 8.82, 27.84], [-3.85, 11.19, 7.65], [-6.18, 8.86, 7.65], [-5.01, 12.53, 8.6], [-2.51, 10.03, 8.6], [-6.51, 6.52, 9.5], [-8.52, 8.52, 9.5], [-3.94, 11.09, 10.32], [-6.08, 8.94, 10.32], [-7.51, 7.51, 11.21], [-5.01, 10.02, 11.23], [-8.94, 8.94, 12.15], [-1.08, 11.1, 12.14], [-6.53, 8.5, 12.89], [-3.49, 11.54, 12.89], [-2.5, 10.02, 13.84], [-5.01, 12.52, 13.84], [-9.03, 9.03, 14.79], [-0.99, 11.0, 14.79], [-6.44, 8.58, 15.52], [-3.57, 11.45, 15.52], [-5.01, 10.02, 16.45], [-7.51, 7.51, 16.45], [-6.44, 6.44, 17.39], [-8.58, 8.58, 17.39], [-4.02, 11.0, 18.12], [-5.99, 9.03, 18.12], [-5.01, 12.52, 19.07], [-2.5, 10.02, 19.07], [-6.53, 6.53, 20.02], [-8.5, 8.5, 20.02], [-3.94, 11.09, 20.74], [-6.08, 8.95, 20.74], [-7.51, 7.51, 21.68], [-5.01, 10.02, 21.68], [-8.96, 8.94, 22.61], [-1.07, 11.1, 22.59], [-6.56, 8.52, 23.35], [-3.5, 11.54, 23.34], [-2.54, 10.0, 24.29], [-5.01, 12.48, 24.27], [-4.21, 14.13, 25.21], [-6.12, 6.1, 25.17], [-6.55, 8.67, 26.04], [-3.69, 11.52, 26.04], [-5.13, 10.1, 26.84], [-2.58, 12.56, 26.99], [-6.48, 6.46, 27.81], [-8.7, 8.68, 27.74], [1.16, 1.18, 7.65], [3.84, 3.85, 7.65], [-0.0, 2.51, 8.6], [-7.52, 10.03, 8.6], [-6.51, 11.53, 9.5], [1.5, 3.51, 9.5], [1.07, 1.08, 10.32], [-6.08, 13.95, 10.32], [2.5, 2.51, 11.21], [-0.0, 0.0, 11.23], [1.08, 3.93, 12.15], [-6.09, 11.1, 12.14], [3.49, 3.49, 12.89], [1.52, 1.52, 12.89], [-7.51, 10.02, 13.84], [0.0, 2.5, 13.84], [0.99, 4.02, 14.79], [-5.99, 11.0, 14.79], [3.57, 3.57, 15.52], [1.44, 1.44, 15.52], [0.0, 0.0, 16.45], [2.5, 2.5, 16.45], [-6.44, 11.45, 17.39], [1.44, 3.57, 17.39], [0.99, 0.99, 18.12], [4.02, 4.02, 18.12], [0.0, 2.5, 19.07], [-7.51, 10.02, 19.07], [-6.53, 11.54, 20.02], [1.52, 3.49, 20.02], [1.07, 1.07, 20.74], [3.94, 3.94, 20.74], [2.5, 2.5, 21.68], [0.0, 0.0, 21.68], [1.08, 3.94, 22.58], [-6.07, 11.11, 22.59], [3.45, 3.48, 23.44], [1.51, 1.53, 23.42], [-7.57, 9.98, 24.31], [-0.01, 2.47, 24.38], [0.76, 4.19, 25.15], [-6.11, 11.06, 25.17], [3.32, 3.71, 26.38], [1.2, 1.58, 26.25], [-5.11, 14.97, 26.94], [2.26, 2.57, 27.38], [-6.35, 11.35, 27.75], [1.0, 4.1, 27.78], [1.16, 6.19, 7.65], [-1.17, 3.85, 7.65], [-0.0, 7.52, 8.6], [2.5, 5.02, 8.6], [-1.5, 1.51, 9.5], [-3.51, 3.51, 9.5], [1.07, 6.09, 10.32], [-1.07, 3.93, 10.32], [-2.51, 2.51, 11.21], [-0.0, 5.01, 11.23], [-3.93, 3.93, 12.15], [3.93, 6.09, 12.14], [-1.52, 3.49, 12.89], [1.52, 6.53, 12.89], [2.5, 5.01, 13.84], [0.0, 7.51, 13.84], [0.99, 9.03, 14.79], [4.02, 5.99, 14.79], [-1.44, 3.57, 15.52], [1.44, 6.44, 15.52], [0.0, 5.01, 16.45], [-2.5, 2.5, 16.45], [3.57, 6.44, 17.39], [1.44, 8.58, 17.39], [0.99, 5.99, 18.12], [-0.99, 4.02, 18.12], [0.0, 7.51, 19.07], [2.5, 5.01, 19.07], [-1.52, 1.52, 20.02], [-3.49, 3.49, 20.02], [1.07, 6.08, 20.74], [-1.07, 3.94, 20.74], [-2.5, 2.5, 21.68], [0.0, 5.01, 21.68], [-3.93, 3.93, 22.59], [3.95, 6.06, 22.64], [-1.53, 3.46, 23.39], [1.52, 6.53, 23.38], [2.44, 4.98, 24.36], [0.01, 7.54, 24.27], [-4.17, 4.17, 25.17], [3.86, 6.07, 25.35], [-1.69, 3.83, 26.11], [1.19, 6.68, 26.11], [-0.24, 5.25, 26.85], [-2.84, 2.84, 27.02], [-1.7, 1.78, 27.96], [-3.94, 3.91, 27.87], [-4.15, 8.02, 56.3], [-6.49, 8.18, 56.55], [-5.07, 11.66, 55.98], [-7.12, 10.53, 56.25], [-3.8, 9.92, 54.87], [-5.56, 6.09, 54.05], [-7.29, 9.05, 54.26], [-5.31, 9.34, 53.0], [-5.12, 12.8, 52.92], [-0.68, 1.14, 52.7], [1.49, 1.24, 51.69], [-0.22, 4.43, 51.28], [-2.53, 11.05, 51.49], [-2.4, 8.63, 51.51], [-3.89, 5.27, 51.17], [0.01, 8.13, 51.09], [3.07, 5.43, 50.76], [-5.69, 6.6, 50.06], [-8.51, 9.63, 49.77], [4.32, 3.61, 49.67], [1.07, 2.03, 49.31], [-1.34, 2.2, 49.25], [-4.85, 10.05, 49.27], [-1.54, 8.15, 49.16], [-1.43, 10.3, 48.14], [-2.96, 5.11, 47.96], [0.52, 4.95, 47.79], [0.65, 7.08, 46.75], [3.96, 5.2, 46.66], [-4.56, 8.03, 46.68], [-6.98, 8.19, 46.61], [-5.23, 11.62, 46.26], [-7.42, 10.61, 46.14], [-0.14, 3.62, 45.85], [-3.94, 9.84, 45.18], [-0.95, 7.06, 44.86], [-1.96, 4.88, 44.76], [1.48, 6.64, 44.4], [1.68, 4.23, 44.36], [-5.53, 5.78, 44.34], [-7.4, 9.01, 44.25], [-5.25, 9.17, 43.23], [-5.45, 12.63, 43.06], [-0.62, 1.07, 42.89], [1.52, 1.24, 41.85], [-0.34, 4.46, 41.77], [-2.55, 11.01, 41.76], [-2.36, 8.61, 41.7], [-3.92, 5.37, 41.35], [0.07, 8.19, 41.24], [3.07, 5.43, 40.94], [-5.74, 6.63, 40.28], [-8.49, 9.65, 39.96], [4.34, 3.64, 39.85], [1.09, 2.06, 39.49], [-1.32, 2.23, 39.44], [-4.83, 10.07, 39.46], [-1.52, 8.18, 39.35], [-1.4, 10.32, 38.33], [-2.94, 5.13, 38.15], [0.54, 4.97, 37.98], [0.67, 7.11, 36.93], [3.98, 5.23, 36.85], [-4.54, 8.06, 36.87], [-6.95, 8.22, 36.79], [-5.21, 11.65, 36.45], [-7.39, 10.57, 36.25], [-0.15, 3.67, 36.01], [-3.98, 9.86, 35.33], [-0.88, 7.14, 35.01], [-1.93, 4.97, 34.9], [1.56, 6.66, 34.61], [1.75, 4.25, 34.62], [-0.75, 11.06, 34.72], [-7.49, 9.28, 34.16], [-5.2, 9.29, 33.31], [-5.55, 12.77, 33.12], [-0.66, 1.38, 33.02], [1.66, 0.99, 32.45], [-0.07, 4.57, 32.07], [3.18, 5.64, 31.01], [-8.31, 9.89, 30.29], [-5.54, 13.97, 29.89], [1.35, 2.19, 29.66], [-1.08, 2.46, 29.59]], "largest_force_eV_per_A": 0.077}, "notes_on_the_results": {"warnings": ["Alone, the slab of Ba₃As₁₄ has states deep in its gap, as a face that isn't fully reconstructed does. Its bare levels, the dipole and the work may therefore be far from a real surface's, and so may the line-up where the crystals hardly bond."]}, "run_times": ["structure search with the learned potential PET-MAD and D3 (277 atoms): 925 s on 16 vCPUs (AMD EPYC).", "r²SCAN+rVV10 potentials and edges of a bulk crystal in our DFT code, 2 runs (12 to 34 atoms): 9 to 16 s each on 16 vCPUs (AMD EPYC, Intel Xeon).", "HSE06 band edges of a bulk crystal in our DFT code (12 atoms): 13 s on 16 vCPUs (AMD EPYC).", "HSE06 band edges of a bulk crystal in our DFT code (34 atoms): 66 s on 60 vCPUs (Intel Xeon).", "r²SCAN+rVV10 relaxation of a slab in our DFT code, 7 runs (85 to 277 atoms): 269 to 3,923 s each on 16 vCPUs (AMD EPYC, Intel Xeon).", "r²SCAN+rVV10 single point of a slab in our DFT code, 2 runs (277 atoms): 352 to 494 s each on 60 vCPUs (AMD EPYC, Intel Xeon).", "r²SCAN+rVV10 single point of a slab in our DFT code, 3 runs (85 to 192 atoms): 93 to 317 s each on 16 vCPUs (AMD EPYC, Intel Xeon)."]}